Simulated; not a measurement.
{"formula": "CsGdCr2O8", "space_group": "P-3m1", "property": "magnetic ordering temperature, exchange couplings and magnons", "method": {"name": "r²SCAN fit to collinear orders' energies, with a classical Monte Carlo", "program": "The DFT code and UppASD 6.0.2", "known_error": "Our tests had too few crystals with such spins to give its error."}, "notes": ["These values belong to the calculated collinear order, which may well not be the real one, and another order would have others.", "The couplings are from the energies of collinear orders, with the relaxed crystal held. 6 runs were made, in cells of up to 24 atoms. The k-meshes have 24 to 36 points.", "The model leaves out anisotropy, which can hold a collinear order against a small gain.", "The Curie–Weiss temperature is much rougher than an ordering temperature, and can have the wrong sign where couplings compete.", "A coupling's neighbours are the number of such pairs that an atom of its first site has, on average.", "With the same couplings, quantum spins S would have mean-field and Curie–Weiss temperatures (S + 1)/S times as large as these classical ones.", "The model leaves out the spins' dipolar energy, which matters where they order at a few kelvin.", "The remaining notes are on the crystal's structure and ground state.", "The gap in r²SCAN is typically 20 to 30% too narrow, by our tests.", "r²SCAN can choose the wrong magnetic order, or give one to a crystal that really has none."], "caution": "Some of these results are doubtful; see the notes after them.", "values": {"neel_temperature_K": null, "mean_field_temperature_K": null, "curie_weiss_temperature_K": -2.4, "model_keeps_the_order": false, "magnon_bandwidth_meV": null, "mean_spins_with_what_they_induce_μB": {"Gd": 7.0}, "chief_couplings": [{"pair": "Gd–Gd", "distance_Å": 5.79, "neighbours": 6, "spins": "67% opposed", "J_meV": -0.1}]}, "structure": {"cell": {"a": 5.794, "c": 8.283}, "sites": [["Cs", "1a", 0, 0, 0], ["Gd", "1b", 0, 0, 0.5], ["Cr", "2d", "1/3", "2/3", 0.264], ["O", "2d", "1/3", "2/3", 0.0713], ["O", "6i", 0.1777, 0.8223, 0.3293]], "relaxed_in": "r²SCAN", "starting_structure": "a guess, made by putting other elements into another crystal's structure, and relaxing or resizing it with learned potentials"}, "ground_state": {"method": "r²SCAN", "program": "dft", "energy_above_hull_meV_per_atom": 0, "magnetic_order": "antiferromagnetic", "kind_of_order_is_decided_in_this_method": false}, "notes_on_the_results": {"notes": ["They are fitted to E = −Σ J e·e over pairs of unit vectors, so a positive J favours parallel spins. There are 2 couplings, out to 8.3 Å, which take in those of longer bonds. Of the couplings, 1 is too small to tell from none, and taken as none. The fit misses the energies by 0.00 meV per spin, where those energies span 0.42 meV per spin.", "All of one atom's couplings add up to: Gd +0.21 meV. In such a sum each counts as positive where it favours this order. In the model, parallel spins lie 0.41 meV per spin above this order, with the structure held.", "Cooled in UppASD, the model ends in a spiral or canted state, 0.05 meV per spin below this order. That gain is 33.3% of the cooled state's energy. In that state the Gd–Gd pairs at 5.79 Å that are parallel in this order have a mean cosine of −0.50, and the Gd–Gd pairs at 5.79 Å that are opposed in this order have a mean cosine of −0.50.", "In a classical Monte Carlo (UppASD) the cooled state orders at 0.37 K, against 1.2 K in mean field. Since that state isn't the collinear order that was calculated, neither of its temperatures is given as a value. In one direction its order has next to no stiffness, since its layers or chains are hardly coupled or since couplings cancel, and a lone layer or chain of such spins never quite orders. So the Monte Carlo's figure is only an estimate: the temperature at which the order spreads across the finite sample that was simulated, or across one of its layers. Whether and where the real crystal orders would depend on its anisotropy and on quantum fluctuations, which are left out.", "The remaining notes are on the crystal's structure and ground state.", "The magnetic order is undecided, since the lowest states are too close to rank with confidence."]}, "run_times": {"this_property": ["r²SCAN single point, 4 runs (24 atoms, 24 k-points, spin-polarised): 6 to 15 s each on 16 vCPUs, summing to 40 s.", "r²SCAN single point, 2 runs (24 atoms, 36 k-points, spin-polarised): 17 to 22 s each on 4 vCPUs.", "UppASD, classical Heisenberg Monte Carlo temperature scan with the model's ground state (2 spins and 6 couplings per cell, supercells of some thousands of spins): 55 s on 16 vCPUs (Intel Xeon).", "Together these used 28 vCPU-minutes."]}}